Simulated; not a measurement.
{"series": "Adsorption of HNMe2 on H-ended (100) faces, beyond DFT", "what_changes": "the semiconductor", "about": "These values are gathered from the members' own records, and the series may have further members that aren't given here. A pair of members is compared in the methods that have both. The methods disagree on it if two put it in opposite orders, each by more than any stated margin, and it's otherwise too close to tell if one is within that margin. Signs are counted likewise. A percentage is null where the mean size is within the margin. Agreement between methods doesn't show that they're right.", "quantities": [{"quantity": "adsorption energy, in eV", "methods_and_checks": ["Plane-wave PAW DFT, with one adsorbate in a periodic slab's cell. A learned potential proposed the poses, r²SCAN+rVV10 relaxed the best, and the other functionals took its lowest structure, which they relaxed again on metals and left as it was elsewhere, so another form may be lower in them. Each value is for the lowest structure found in which the adsorbate stays whole, counted from the clean slab and the free adsorbate, and is negative for binding. A member that reacted in every start, or in effect in its lowest structure, is missing. Reactions weren't searched for and no barrier was calculated, so a member with no remark on a lower product may be only metastable too. Members can also differ in their cell, as each one's coverage shows, and unlike surfaces in their slab's thickness and in how fully they're ended. The methods beyond DFT are single points on r²SCAN+rVV10's structures. The RPA takes the whole slab and PBEsol's orbitals, and rSE adds renormalised single excitations. A CCSD(T)-corrected value is RPA+rSE's on the slab, or failing that r²SCAN+rVV10's, plus CCSD(T)'s difference from it on a capped cluster."], "members": [{"member": "Si(100)-(2×1), with one H on each dimer atom", "note": "0.8 per nm²; no bond to the surface; in r²SCAN+rVV10 its class is unchecked against measurements; in CCSD(T) its class is unchecked against measurements", "CCSD(T)-corrected": -0.31, "RPA+rSE": -0.33, "RPA": -0.22, "r²SCAN+rVV10": -0.31, "rev-vdW-DF2": -0.3, "RPBE-D3": -0.29, "HSE06-D3": -0.34, "ωB97M-V": -0.37}, {"member": "Si₀.₅Ge₀.₅(100)-(2×1), with one H on each dimer atom", "note": "0.8 per nm²; no bond to the surface; in r²SCAN+rVV10 its class is unchecked against measurements; in RPA+rSE its class is unchecked against measurements", "RPA+rSE": -0.35, "RPA": -0.25, "r²SCAN+rVV10": -0.33, "rev-vdW-DF2": -0.31, "RPBE-D3": -0.31, "HSE06-D3": -0.36, "ωB97M-V": -0.38}], "agreement": {"margin": 0.05, "all methods": {"on_each_member's_sign": {"agree": 2, "disagree": 0}, "on_each_pair's_order": {"agree": 0, "disagree": 0, "too_close_to_tell": 1}}, "RPA against RPA+rSE": {"on_each_member's_sign": {"agree": 2, "disagree": 0}, "on_each_pair's_order": {"agree": 0, "disagree": 0, "too_close_to_tell": 1}, "mean_difference": 0.105, "mean_absolute_difference_as_percent_of_the_mean_size": 30.9, "mean_absolute_difference_in_changes_between_members_as_percent_of_their_mean_size": null}, "r²SCAN+rVV10 against RPA+rSE": {"on_each_member's_sign": {"agree": 2, "disagree": 0}, "on_each_pair's_order": {"agree": 0, "disagree": 0, "too_close_to_tell": 1}, "mean_difference": 0.02, "mean_absolute_difference_as_percent_of_the_mean_size": 5.9, "mean_absolute_difference_in_changes_between_members_as_percent_of_their_mean_size": null}, "rev-vdW-DF2 against RPA+rSE": {"on_each_member's_sign": {"agree": 2, "disagree": 0}, "on_each_pair's_order": {"agree": 0, "disagree": 0, "too_close_to_tell": 1}, "mean_difference": 0.035, "mean_absolute_difference_as_percent_of_the_mean_size": 10.3, "mean_absolute_difference_in_changes_between_members_as_percent_of_their_mean_size": null}, "RPBE-D3 against RPA+rSE": {"on_each_member's_sign": {"agree": 2, "disagree": 0}, "on_each_pair's_order": {"agree": 0, "disagree": 0, "too_close_to_tell": 1}, "mean_difference": 0.04, "mean_absolute_difference_as_percent_of_the_mean_size": 11.8, "mean_absolute_difference_in_changes_between_members_as_percent_of_their_mean_size": null}, "HSE06-D3 against RPA+rSE": {"on_each_member's_sign": {"agree": 2, "disagree": 0}, "on_each_pair's_order": {"agree": 0, "disagree": 0, "too_close_to_tell": 1}, "mean_difference": -0.01, "mean_absolute_difference_as_percent_of_the_mean_size": 2.9, "mean_absolute_difference_in_changes_between_members_as_percent_of_their_mean_size": null}, "ωB97M-V against RPA+rSE": {"on_each_member's_sign": {"agree": 2, "disagree": 0}, "on_each_pair's_order": {"agree": 0, "disagree": 0, "too_close_to_tell": 1}, "mean_difference": -0.035, "mean_absolute_difference_as_percent_of_the_mean_size": 10.3, "mean_absolute_difference_in_changes_between_members_as_percent_of_their_mean_size": null}}}]}